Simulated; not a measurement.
{"formula": "Sr2ZrIrO6", "space_group": "P2_1/c", "property": "infrared spectrum", "method": {"name": "PBEsol+U (U = 2.5 eV on Ir), from the harmonic vibrations at Γ and the Born charges", "program": "dft", "known_error": "In our tests of r²SCAN on 200 measured infrared and Raman lines of 41 crystals, half of the frequencies were within 1.6% and nine in ten within 7%, soft ones worst, but no intensity was compared with a measurement; none of those tests was on a magnet or was in PBEsol+U."}, "notes": ["By symmetry, the optical modes are 12Ag + 12Bg, seen in Raman spectra alone; and 17Au + 16Bu, seen in infrared spectra alone.", "Only a few kinds of bond are examined in naming a mode's motion, so it may also stretch others.", "The lines are at their harmonic, transverse frequencies. Stability away from Γ wasn't calculated. Intensities are areas, averaged over directions and for a mole of the formula as it's written. A relative one has the largest as 100, and is null where symmetry forbids the line. Brackets give the direction of the field that is absorbed. Only the main shares of the kinetic energy are given.", "HSE06, or a U, can also open a gap in a crystal that is really a metal, and an insulator's response then doesn't apply to it.", "The remaining notes are on the crystal's structure and ground state.", "Without a U, r²SCAN can turn an insulating oxide or halide with moments into a metal.", "The magnetic orders were compared without spin–orbit coupling, which is strong on Ir, and can change which is lowest.", "r²SCAN can give a metal moments that are too large, or that the real one lacks, and can choose the wrong order."], "caution": "Some of these results are doubtful; see the notes after them.", "structure": {"cell": {"a": 5.71, "b": 5.683, "c": 9.857, "beta": 125.31}, "sites": [["Sr", "4e", 0.2541, 0.0166, 0.751], ["Zr", "2a", 0, 0, 0], ["Ir", "2d", 0.5, 0, 0.5], ["O", "4e", 0.2026, 0.0052, 0.2547], ["O", "4e", 0.2588, 0.7226, 0.027], ["O", "4e", 0.3046, 0.2316, 0.0271]], "relaxed_in": "r²SCAN", "starting_structure": "a guess, made by putting other elements into another crystal's structure, and relaxing or resizing it with learned potentials"}, "values": {"infrared_active_lines": 33, "strongest_line_cm-1": null}, "ground_state": {"method": "r²SCAN", "program": "dft", "energy_above_hull_meV_per_atom": 0, "magnetic_order": "ferromagnetic"}, "notes_on_the_results": {"notes": ["In r²SCAN the gap is under 0.3 eV, so the crystal was relaxed again in PBEsol+U, with a U of 2.5 eV on Ir. These results are for that crystal, and the structure that is given is the one from which it began. The new cell is 1.4% smaller, and its gap on the k-mesh is 0.22 eV. In PBEsol+U the least direct gap is only 0.22 eV, under our limit of 0.3 eV, below which the response to a field may not be converged. So the spectrum's numbers are only as calculated, and none but the number of lines counts as a value.", "The second strongest line, at 593 cm⁻¹, is 90% as strong as the strongest, so a small error could make them change places.", "The Born charges, as means over directions and each element's atoms, are 2.58 for Sr, 6.72 for Zr, 3.78 for Ir and −2.61 for O. A line's dipole needn't follow from the mean Born charges, since their principal values run from 1.44 to 5.44 for Ir and from −5.08 to −1.33 for O.", "The crystal has no gap in r²SCAN, and a separate run found one of 1.07 eV in HSE06. That gap is without spin–orbit coupling, which could narrow or close it.", "The remaining notes are on the crystal's structure and ground state.", "Spin–orbit coupling takes the ground state's largest spin moment from 0.46 to 0.23 μB."]}, "run_times": {"this_property": ["PBEsol+U single point, 9 runs (20 atoms, spin-polarised): from 22 s (24 k-points, light settings) to 1.7 min (36 k-points) on 4 vCPUs (Intel Xeon), summing to 6.6 min.", "PBEsol+U single point, 2 runs (20 atoms, spin-polarised): 29 s (192 k-points) and 33 s (150 k-points) on 16 vCPUs.", "PBEsol+U search for the lowest filling of the orbitals, 2 runs (20 atoms, 12 k-points, spin-polarised, light settings): 24 s to 8.9 min each on 4 vCPUs (Intel Xeon).", "PBEsol+U relaxation (20 atoms, 150 k-points, spin-polarised, 7 steps): 53 s on 16 vCPUs (AMD EPYC).", "PBEsol+U single point with band energies, 4 runs (20 atoms, 150 k-points, spin-polarised): from 15 s (bands at 34 k-points) to 31 s (bands at 162 k-points) on 16 vCPUs, summing to 95 s.", "PBEsol+U DFPT Γ-point phonons, permittivity and Born charges with their ground state (20 atoms, 150 k-points, further k-points of its own for the field's response, spin-polarised): 8.6 min on 16 vCPUs (AMD EPYC).", "Together these used 4.3 vCPU-hours."]}}